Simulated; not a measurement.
{"material": "Im-3m Ra(110) on I-43d Bi₄Ge₃O₁₂(110)", "family": "metals on semiconductors and insulators", "design": {"substrate": "Bi4Ge3O12", "film": "Ra", "fit": 1}, "method": "One abrupt interface between two stoichiometric slabs in vacuum, at 0 K, with the film strained to the substrate. Indices are on the axes of each space group's standard setting. Each crystal was relaxed beforehand in r²SCAN+rVV10 in VASP. The learned potential PET-MAD ranked its faces and endings, and with D3 chose the arrangement, and but for magnetic metals and some other magnets set the film's thinning and inner displacements and each slab's far face, which DFT holds as they are. r²SCAN+rVV10 in our DFT code (PAW, 480 eV, dipole correction) relaxed up to 6 Å on each side of the interface, and the same atoms of each slab alone, for up to three pairs of endings. The values are those of the pair with the highest work of separation less the cost of its two cuts, which is the potential's less what the bare slabs gain in DFT. Band edges are those of the unstrained bulk crystals in HSE06, plus any spin–orbit shift, lined up by the atoms' potentials in each slab's middle, and followed to the interface along any field there. The spin–orbit shifts of Bi₄Ge₃O₁₂ are HSE06's own, on that build. They're how far the whole zone's edges move, against the mean potential, when the coupling is turned on.", "check_against_measurements": {"summary": "The barriers were compared with published measurements on 249 pairs, whatever face was measured and with a pair's two barriers related by its measured gap, and were 0.45 eV off for electrons and 0.53 for holes (root mean square), with the largest misses on wide gaps. Their differences between two substrates under one metal beat predicting none, though for electrons only narrowly without the gaps of over 5 eV, but those between two metals on one substrate didn't: they were 0.44 eV off against 0.38, though 70% of those measured at 0.2 eV or more had the right sign. The works were compared with those of 62 pairs, mostly from liquid drops on ceramics or glass and then raised by 28% (the median by which the solid metals' calculated surface energies exceed their liquids' measured surface tensions), and were 0.76 J/m² too high on average, most of all on nitrides, SiC and diamond, and their differences were worse than predicting none (1.04 against 0.54 J/m²). The dipole is unchecked. Where two metals' barriers were calculated to differ by 0.65 eV or more, the measured difference was typically a third of that, so a ranking of metals is the calculation's, and may not hold in real contacts. The 25 electron barriers that were calculated at 0.6 eV or less, with 1.5 eV or more for holes, were 0.5 eV too low on average. About a fifth of the library was added after this comparison: most of its magnets, ordered alloys and semimetals, every crystal of over 24 atoms, and those with Pr, Nd or a noble gas. Eleven electron barriers with those metals, seven of them Cr's, were then 0.77 eV off, or 0.43 without Cr on BN, which was 2.2 eV too low. Three more were stopped unfinished.", "properties": {"electron barrier": {"bar": "missed, with an error in a change of substrate of 0.63 eV, against a bar of 0.40 and 1.31 for predicting no change", "least_change_taken_as_resolved": "0.65 eV"}, "hole barrier": {"bar": "missed, with an error in a change of substrate of 0.80 eV, against a bar of 0.40 and 1.71 for predicting no change", "least_change_taken_as_resolved": "0.8 eV"}}, "failed": {"a barrier's change between two metals on one substrate": "an error of 0.44 eV, against a bar of 0.40 and 0.38 for predicting no change", "work of separation": "an error in a change of 1.04 J/m², against a bar of 0.45 and 0.54 for predicting no change"}}, "known_limit": "Against measurements of liquid metals on crystals with a gap, this method's works of separation did worse than predicting no change. They are those of ideal, clean faces, and can be many times the measured ones, above all on diamond, SiC and nitrides.", "warnings": ["Only those faces of Bi₄Ge₃O₁₂ that have small cells were tried, so it may have one of lower energy.", "Nothing tests how far the two crystals would react in time, or whether this interface could be grown. Other faces, endings or oxygen contents can give very different values."], "caution": "Some of these results are doubtful; see the notes after them.", "substrate": {"formula": "Bi4Ge3O12", "space_group": "I-43d", "lattice_lengths_A": [10.468, 10.468, 10.468], "face": "(110)", "cells_in_the_ending": 1, "outer_planes_before_relaxing": "O, Bi at 0.6 Å, O at 1.0 Å, GeO₂ at 1.7 Å (the cut goes through a plane of GeO₂, and leaves it partly filled, with O)", "on_the_relaxed_bare_face": "each element's outermost atom lies at a depth of 0.0 Å for O, 0.5 Å for Bi and 1.1 Å for Ge", "hse06_gap_eV": 4.44, "r2scan_rvv10_gap_without_spin_orbit_coupling_eV": 4.15, "spin_orbit_coupling_included": true, "bare_ionisation_energy_eV": 7.38, "bare_electron_affinity_eV": 2.94}, "film": {"formula": "Ra", "space_group": "Im-3m", "lattice_lengths_A": [5.197, 5.197, 5.197], "face": "(110)", "cells_in_the_ending": 1, "outer_planes_before_relaxing": "Ra, Ra at 3.7 Å", "note": "The lattice lengths are the unstrained crystal's, and the bare levels the strained film's.", "bare_work_function_eV": 2.35}, "fit": "4 cells of Ra(110) on 1 of Bi₄Ge₃O₁₂(110), with [1-11] along [1-1-1], in 77.5 Å² and 111 atoms; the film is strained by +0.7% and +0.7% in the plane and +0.1% along its normal", "values": {"electron_barrier_eV": 0.74, "hole_barrier_eV": 3.7, "work_of_separation_J_per_m2": 2.54, "shortest_distance_across_A": 2.62, "interface_dipole_eV": -1.33}, "standard_errors": {}, "definitions": {"electron_barrier_eV": "The substrate's conduction edge less the Fermi level.", "hole_barrier_eV": "The Fermi level less the substrate's valence edge.", "work_of_separation_J_per_m2": "The energy to part the interface into two relaxed slabs, with the film still strained.", "shortest_distance_across_A": "The shortest distance between an atom of the substrate and one of the film.", "interface_dipole_eV": "How far joining raises the film's levels against the substrate's, from where a common vacuum level puts them."}, "search": ["the learned potential PET-MAD, with D3's dispersion, relaxed 32 placings of 2 pairs of endings, and has a work of separation of 2.67 J/m² for this one", "Bi₄Ge₃O₁₂ ends, before relaxing and in one cell of its face, in O, Bi at 0.6 Å, O at 1.0 Å, GeO₂ at 1.7 Å (the cut goes through a plane of GeO₂, and leaves it partly filled, with O)"], "other_endings": [], "bonding": "shortest distance across 2.62 Å (Ra–O, the film's atom first); contacts within 1.17 times their covalent radii and 0.7 Å of both atoms' shortest: Ra–O 19.4 per nm² at 2.62–2.97 Å, Ra–Ge 3.9 per nm² at 3.28–3.35 Å, Ra–Bi 1.3 per nm² at 3.32 Å", "structure": {"cell_A": [[9.066, 0.0, 0.0], [-3.022, 8.547, 0.0], [0.0, 0.0, 46.08]], "symbols": "O Bi O Ge O O Bi O O Ge O O Bi O O Ge O O Bi Bi O O Ge O O Bi O O Ge O O Bi O O Ge O O Bi Bi O O Ge O O Bi O O Ge O O Bi O O Ge O O Bi Bi O O Ge O O Bi O O Ge O O Bi O O Ge O O Bi Bi O O Ge O O Bi O O Ge O O Bi O O Ge O Bi O Ra Ra Ra Ra Ra Ra Ra Ra Ra Ra Ra Ra Ra Ra Ra Ra", "substrate_atoms": 95, "positions_from_the_learned_potential_A": [[-0.52, 5.05, 7.07], [6.12, 1.48, 7.61], [4.32, 2.73, 7.58], [-0.66, 3.75, 8.18], [-0.04, 2.12, 7.96], [6.8, 3.19, 8.75], [0.48, 6.66, 8.5], [4.68, 0.61, 9.01], [4.33, 8.47, 8.89], [3.79, 2.17, 9.13], [0.11, 4.72, 9.51], [2.12, 2.22, 9.55], [0.38, 0.94, 9.67], [5.02, 5.79, 9.61], [2.29, 6.31, 9.67], [3.89, 7.07, 9.88], [-0.6, 7.51, 10.17], [4.42, 2.9, 10.61], [6.0, 4.37, 10.84], [1.68, 4.27, 10.99], [0.12, 2.57, 11.25], [3.91, 7.71, 11.53], [-0.72, 6.91, 11.83], [6.67, 6.49, 12.06], [0.23, 5.47, 12.15], [5.07, 0.73, 12.12], [6.62, 2.24, 12.32], [4.58, 4.81, 12.52], [-0.76, 2.14, 12.74], [-0.09, 8.08, 12.98], [-0.09, 0.56, 13.14], [5.04, 7.13, 13.35], [2.07, 4.04, 13.38], [3.97, 2.0, 13.55], [3.78, 3.74, 13.66], [2.93, 8.45, 13.95], [-0.56, 3.11, 14.19], [0.51, 4.98, 14.59], [2.02, 0.7, 14.59], [-2.07, 7.38, 14.99], [4.44, 4.18, 15.23], [2.27, 8.01, 15.51], [2.46, 6.27, 15.63], [0.56, 8.31, 15.8], [6.55, 2.85, 15.83], [-1.61, 4.83, 16.04], [1.42, 3.81, 16.2], [-2.27, 6.41, 16.44], [6.14, 0.47, 16.68], [5.09, 6.51, 16.84], [3.53, 4.99, 17.05], [1.6, 1.16, 17.08], [8.11, 2.28, 17.25], [0.76, 2.67, 17.36], [5.48, 3.44, 17.65], [-1.42, 6.92, 17.89], [3.01, 0.0, 18.29], [7.55, 0.0, 18.29], [3.12, 6.92, 18.69], [0.95, 3.44, 18.93], [5.29, 2.67, 19.21], [3.58, 2.28, 19.33], [6.14, 1.16, 19.5], [-1.0, 4.99, 19.53], [0.56, 6.51, 19.74], [1.6, 0.47, 19.9], [2.26, 6.43, 20.14], [5.85, 3.76, 20.48], [2.94, 4.85, 20.58], [2.0, 2.86, 20.7], [5.21, 8.38, 21.02], [-2.1, 6.27, 20.96], [-2.14, 8.0, 21.12], [-0.06, 4.09, 21.25], [2.42, 7.44, 21.56], [6.54, 0.64, 22.01], [4.97, 4.99, 21.98], [3.85, 3.36, 22.93], [-1.33, 8.47, 22.64], [-0.73, 3.92, 22.84], [-0.62, 2.16, 23.11], [6.63, 4.23, 23.18], [0.58, 7.28, 24.1], [4.35, 0.96, 24.47], [4.19, 7.86, 23.67], [3.76, 2.65, 24.55], [0.03, 5.02, 23.95], [-0.84, 7.44, 25.64], [0.42, 0.65, 24.28], [5.09, 6.49, 26.1], [2.29, 6.97, 25.75], [3.91, 7.63, 25.38], [4.83, 3.34, 25.84], [1.47, 2.75, 26.02], [7.21, 0.5, 26.41], [0.97, 6.5, 39.01], [-0.6, 4.37, 35.12], [0.62, 6.6, 31.21], [7.12, 4.73, 25.74], [5.51, 6.5, 39.01], [3.94, 4.37, 35.12], [5.17, 6.69, 31.72], [3.45, 5.0, 27.49], [2.49, 2.23, 39.01], [0.91, 0.09, 35.12], [2.35, 2.31, 31.5], [-2.56, 8.29, 27.65], [7.02, 2.23, 39.01], [5.45, 0.09, 35.12], [6.84, 2.48, 31.13], [4.67, 0.81, 27.13]], "relaxed_positions_A": [[-0.52, 5.05, 7.07], [6.12, 1.48, 7.61], [4.32, 2.73, 7.58], [-0.66, 3.75, 8.18], [-0.04, 2.12, 7.96], [6.8, 3.19, 8.75], [0.48, 6.66, 8.5], [4.68, 0.61, 9.01], [4.33, 8.47, 8.89], [3.79, 2.17, 9.13], [0.11, 4.72, 9.51], [2.12, 2.22, 9.55], [0.38, 0.94, 9.67], [5.02, 5.79, 9.61], [2.29, 6.31, 9.67], [3.89, 7.07, 9.88], [-0.6, 7.51, 10.17], [4.42, 2.9, 10.61], [6.0, 4.37, 10.84], [1.68, 4.27, 10.99], [0.12, 2.57, 11.25], [3.91, 7.71, 11.53], [-0.72, 6.91, 11.83], [6.67, 6.49, 12.06], [0.23, 5.47, 12.15], [5.07, 0.73, 12.12], [6.62, 2.24, 12.32], [4.58, 4.81, 12.52], [-0.76, 2.14, 12.74], [-0.09, 8.08, 12.98], [-0.09, 0.56, 13.14], [5.04, 7.13, 13.35], [2.07, 4.04, 13.38], [3.97, 2.0, 13.55], [3.78, 3.74, 13.66], [2.93, 8.45, 13.95], [-0.56, 3.11, 14.19], [0.51, 4.98, 14.59], [2.02, 0.7, 14.59], [-2.07, 7.38, 14.99], [4.44, 4.18, 15.23], [2.27, 8.01, 15.51], [2.46, 6.27, 15.63], [0.56, 8.31, 15.8], [6.55, 2.85, 15.83], [-1.61, 4.83, 16.04], [1.42, 3.81, 16.2], [-2.27, 6.41, 16.44], [6.14, 0.47, 16.68], [5.09, 6.51, 16.84], [3.53, 4.99, 17.05], [1.6, 1.16, 17.08], [8.11, 2.28, 17.25], [0.76, 2.67, 17.36], [5.48, 3.44, 17.65], [-1.42, 6.92, 17.89], [3.01, 0.0, 18.29], [7.55, 0.0, 18.29], [3.12, 6.92, 18.69], [0.95, 3.44, 18.93], [5.29, 2.67, 19.21], [3.58, 2.28, 19.33], [6.14, 1.16, 19.5], [-1.0, 4.99, 19.53], [0.56, 6.51, 19.74], [1.6, 0.47, 19.9], [2.26, 6.43, 20.16], [5.86, 3.78, 20.45], [2.94, 4.85, 20.55], [2.01, 2.87, 20.74], [5.18, 8.37, 20.94], [-2.08, 6.27, 20.94], [-2.16, 8.01, 21.11], [-0.07, 4.11, 21.25], [2.4, 7.47, 21.54], [6.54, 0.64, 22.02], [5.01, 4.95, 22.03], [3.83, 3.31, 22.85], [-1.35, 8.52, 22.61], [-0.71, 3.87, 22.86], [-0.54, 2.1, 23.01], [6.63, 4.12, 23.18], [0.62, 7.26, 24.12], [4.36, 0.92, 24.36], [4.22, 7.82, 23.58], [3.76, 2.61, 24.49], [0.04, 4.93, 23.99], [-0.77, 7.43, 25.66], [0.42, 0.61, 24.26], [5.1, 6.46, 25.99], [2.32, 7.01, 25.69], [3.96, 7.61, 25.3], [4.83, 3.31, 25.74], [1.5, 2.71, 26.03], [7.32, 0.52, 26.24], [0.83, 6.56, 38.91], [-0.74, 4.43, 35.02], [0.73, 6.59, 31.33], [7.16, 4.68, 25.83], [5.36, 6.56, 38.91], [3.79, 4.43, 35.02], [5.27, 6.52, 31.61], [3.4, 5.05, 27.41], [2.34, 2.29, 38.91], [0.77, 0.16, 35.02], [2.31, 2.32, 31.37], [-2.51, 8.19, 27.6], [6.87, 2.29, 38.91], [5.3, 0.16, 35.02], [6.85, 2.3, 31.3], [4.79, 0.87, 27.08]], "largest_force_eV_per_A": 0.055}, "notes_on_the_results": {"warnings": ["Bi₄Ge₃O₁₂'s bare levels, and so the dipole, are those of its partly filled plane, and may be far from a real surface's. So may the line-up, where the crystals hardly bond.", "The joined cell has rearranged, moving an atom of O in Bi₄Ge₃O₁₂ by 3.6 Å and an atom of Ra in Ra by 2.2 Å, and another search could end elsewhere.", "The crystals have begun to react or mix, and the values include that. These atoms have lost at least half of their shortest bonds to their own crystal, and are bonded to the other: 1 O of Bi₄Ge₃O₁₂ (from Ge to Ra) and 1 Bi of Bi₄Ge₃O₁₂ (from O to Ra).", "The comparison with measurements had no search of the whole zone, and took every spin–orbit shift from r²SCAN, so it doesn't test how the edges of Bi₄Ge₃O₁₂ are found here."]}, "run_times": ["structure search with the learned potential PET-MAD and D3 (111 atoms): 452 s on 16 vCPUs (AMD EPYC).", "r²SCAN+rVV10 potentials and edges of a bulk crystal in our DFT code (38 atoms): 28 s on 16 vCPUs (AMD EPYC).", "HSE06 band edges of a bulk crystal in our DFT code (38 atoms): 45 s on 60 vCPUs (AMD EPYC).", "r²SCAN+rVV10 relaxation of a slab in our DFT code, 2 runs (16 to 111 atoms): 139 to 3,218 s each on 16 vCPUs (Intel Xeon).", "r²SCAN+rVV10 single point of a slab in our DFT code, 2 runs (16 to 111 atoms): 127 to 3,429 s each on 16 vCPUs (Intel Xeon).", "r²SCAN+rVV10 relaxation of a slab in our DFT code (95 atoms): 95 s on 16 vCPUs (Intel Xeon).", "r²SCAN+rVV10 single point of a slab in our DFT code (95 atoms): 97 s on 16 vCPUs (Intel Xeon).", "HSE06 band edges of Bi₄Ge₃O₁₂, at listed points and over the zone, in our DFT code (38 atoms): 43 s on 16 vCPUs (AMD EPYC).", "HSE06 band edges of Bi₄Ge₃O₁₂ over the zone, without and with spin–orbit coupling, each started from r²SCAN, in our DFT code (38 atoms): 4,048 s on 16 vCPUs (Intel Xeon)."]}